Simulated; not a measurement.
{"material": "amorphous Si₅₂Al₄₈ oxynitride with 16% N", "family": "silicate, aluminate and oxynitride glasses", "design": {"Al": 48, "Mg": 0, "Sr": 0, "La": 0, "Y": 0, "Sc": 0, "Ta": 0, "Ti": 0, "nitrogen": 16}, "nominal_atomic_percent": {"Si": 19.77, "Al": 18.25, "O": 52.06, "N": 9.91}, "method": "One small cell of this glass, which a learned potential quenched from the melt. r²SCAN in the DFT code relaxed the atoms without spin, in a cell whose volume the potential had set, and HSE06 was run on the result. A gap lies between a cell's highest filled and lowest empty levels at Γ, so tail and defect states count. The formation energy is from the elements' crystals and O₂ and N₂ molecules, with no correction. The quench is many orders of magnitude faster than any real melt's, and the glass has no hydrogen or pores, so a deposited film may be denser or lighter. This composition may crystallise, unmix or lose nitrogen when it is really melted.", "check_against_measurements": "None of these values has been checked against measurements.", "atoms_in_the_cell": {"Al": 16, "N": 8, "O": 44, "Si": 16}, "shows_crystalline_order": false, "formation_energy_ev_per_atom": -2.663, "r2scan_gap_ev": 3.768, "hse06_gap_ev": 4.726, "relaxation": {"converged": true, "steps": 7, "energy_change_ev": -0.102, "largest_force_left_ev_per_angstrom": 0.018}, "structure_from_the_learned_potential": {"cubic_cell_side_angstrom": 10.198, "positions_angstrom": {"Al": [[1.244, 1.2, 0.096], [4.63, 4.868, 9.245], [9.425, 4.54, 5.781], [3.522, 2.184, 9.175], [7.278, 4.122, 7.504], [6.03, 8.092, 6.565], [8.71, 9.677, 9.154], [8.886, 7.217, 5.018], [8.055, 6.811, 7.785], [2.964, 3.211, 2.032], [7.477, 0.893, 6.688], [6.115, 7.831, 9.966], [5.803, 2.464, 1.017], [1.369, 4.245, 9.801], [5.702, 0.035, 9.232], [10.137, 9.339, 1.508]], "N": [[3.951, 4.777, 2.585], [3.319, 0.078, 3.818], [4.779, 2.377, 2.607], [4.801, 3.843, 5.209], [0.395, 2.705, 9.467], [3.826, 1.997, 7.224], [7.135, 9.5, 0.071], [8.707, 9.867, 2.526]], "O": [[2.023, 2.427, 3.234], [5.411, 6.545, 5.88], [5.126, 1.608, 9.774], [6.593, 2.518, 6.87], [8.06, 5.432, 6.546], [2.358, 0.761, 8.858], [1.761, 5.957, 3.575], [5.909, 10.115, 2.616], [4.54, 8.88, 9.944], [4.761, 8.985, 5.757], [1.382, 0.218, 1.788], [0.085, 7.693, 0.952], [0.275, 6.058, 5.666], [2.726, 2.166, 0.634], [5.341, 4.671, 7.627], [1.954, 7.97, 9.346], [5.445, 1.29, 4.968], [0.599, 5.735, 9.269], [8.332, 4.67, 1.518], [2.916, 5.556, 6.119], [8.817, 0.937, 7.99], [4.296, 6.515, 9.553], [6.584, 4.284, 3.257], [3.129, 3.987, 9.175], [6.389, 10.027, 7.608], [2.989, 7.194, 1.465], [7.828, 7.892, 6.277], [0.503, 0.634, 4.178], [7.304, 1.693, 1.27], [9.804, 8.547, 4.528], [2.377, 9.948, 6.374], [9.053, 3.973, 4.189], [7.767, 5.126, 8.993], [6.713, 6.583, 0.763], [5.905, 4.118, 0.213], [9.329, 7.888, 8.687], [6.471, 7.472, 8.283], [10.073, 10.169, 10.111], [1.84, 4.662, 1.293], [2.395, 7.875, 5.058], [8.228, 6.336, 3.693], [0.961, 1.864, 6.935], [9.092, 3.361, 7.14], [8.247, 0.497, 5.205]], "Si": [[3.278, 9.224, 5.234], [8.114, 4.829, 3.171], [3.347, 7.692, 10.136], [4.859, 0.853, 3.484], [7.305, 0.118, 1.691], [2.661, 5.771, 2.243], [5.042, 3.905, 3.503], [1.818, 0.847, 3.293], [5.037, 2.396, 6.116], [7.28, 5.144, 0.384], [2.375, 1.097, 7.214], [9.965, 2.235, 7.989], [9.274, 10.021, 4.159], [1.856, 6.375, 5.138], [0.452, 7.281, 9.641], [4.564, 5.25, 6.172]]}}, "structure_relaxed_by_dft": {"cubic_cell_side_angstrom": 10.198, "positions_angstrom": {"Al": [[1.223, 1.208, 0.118], [4.62, 4.862, 9.234], [9.42, 4.536, 5.755], [3.504, 2.182, 9.189], [7.285, 4.13, 7.496], [6.022, 8.045, 6.52], [8.687, 9.692, 9.161], [8.881, 7.23, 4.959], [8.064, 6.832, 7.747], [2.951, 3.216, 2.047], [7.481, 0.901, 6.703], [6.133, 7.815, 9.956], [5.807, 2.47, 1.042], [1.35, 4.249, 9.815], [5.711, 0.052, 9.257], [10.129, 9.335, 1.51]], "N": [[3.936, 4.777, 2.585], [3.309, 0.103, 3.851], [4.773, 2.375, 2.621], [4.811, 3.83, 5.203], [0.391, 2.703, 9.471], [3.829, 1.977, 7.242], [7.13, 9.495, 0.094], [8.718, 9.891, 2.544]], "O": [[2.001, 2.447, 3.245], [5.403, 6.523, 5.819], [5.106, 1.612, 9.803], [6.595, 2.527, 6.899], [8.066, 5.435, 6.542], [2.351, 0.778, 8.872], [1.747, 5.976, 3.556], [5.923, 10.123, 2.654], [4.554, 8.869, 9.936], [4.772, 8.99, 5.765], [1.357, 0.23, 1.809], [0.075, 7.689, 0.948], [0.272, 6.049, 5.644], [2.701, 2.177, 0.642], [5.326, 4.694, 7.613], [1.962, 7.97, 9.336], [5.459, 1.287, 4.994], [0.593, 5.74, 9.248], [8.347, 4.637, 1.506], [2.914, 5.528, 6.079], [8.816, 0.948, 8.004], [4.311, 6.509, 9.566], [6.577, 4.31, 3.227], [3.128, 3.98, 9.175], [6.416, 10.042, 7.646], [2.978, 7.207, 1.453], [7.826, 7.882, 6.24], [0.511, 0.647, 4.228], [7.305, 1.695, 1.275], [9.814, 8.562, 4.531], [2.387, 9.919, 6.406], [9.034, 3.949, 4.177], [7.774, 5.087, 8.993], [6.768, 6.58, 0.742], [5.903, 4.121, 0.213], [9.318, 7.892, 8.679], [6.475, 7.461, 8.258], [10.063, 10.16, 10.111], [1.83, 4.678, 1.291], [2.414, 7.866, 5.057], [8.244, 6.339, 3.646], [0.967, 1.835, 6.935], [9.117, 3.357, 7.116], [8.246, 0.499, 5.228]], "Si": [[3.283, 9.221, 5.246], [8.116, 4.82, 3.158], [3.35, 7.687, 10.127], [4.862, 0.857, 3.507], [7.31, 0.128, 1.721], [2.653, 5.783, 2.23], [5.046, 3.912, 3.489], [1.808, 0.869, 3.309], [5.031, 2.393, 6.128], [7.296, 5.126, 0.38], [2.382, 1.072, 7.229], [9.978, 2.236, 7.987], [9.286, 10.043, 4.179], [1.859, 6.368, 5.119], [0.453, 7.288, 9.636], [4.556, 5.24, 6.143]]}}, "run_times": ["a learned potential's quench at 7 K/ps in LAMMPS, 4 melts to a run, 4 runs (397 to 402 atoms): 4,884 to 5,503 s each on 4 vCPUs (AMD EPYC).", "a learned potential's quench of 6 small cells in LAMMPS (79 atoms): 287 s on 4 vCPUs (AMD EPYC).", "r²SCAN relaxation, 6 runs (79 to 84 atoms): 25 to 108 s each on 16 vCPUs (AMD EPYC).", "r²SCAN single point, 6 runs (79 to 84 atoms): 5 to 9 s each on 16 vCPUs (AMD EPYC).", "HSE06 single point, 6 runs (79 to 84 atoms): 12 to 23 s each on 16 vCPUs (AMD EPYC)."]}